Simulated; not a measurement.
{"series": "Adsorption of the compounds MMe3 on amorphous Si₂N₂O with 1.7 NH₂, 3.4 OH and 3.4 NH per nm²", "what_changes": "the central atom M", "about": "These values are gathered from the members' own records, and the series may have further members that aren't given here. A pair of members is compared in the methods that have both. The methods disagree on it if two put it in opposite orders, each by more than any stated margin, and it's otherwise too close to tell if one is within that margin. Signs are counted likewise. A percentage is null where the mean size is within the margin. Agreement between methods doesn't show that they're right.", "quantities": [{"quantity": "adsorption energy, in eV", "methods_and_checks": ["Plane-wave PAW DFT, with one adsorbate in a periodic slab's cell. A learned potential proposed the poses, r²SCAN+rVV10 relaxed the best, and the other functionals took its lowest structure, which they relaxed again on metals and left as it was elsewhere, so another form may be lower in them. Each value is for the lowest structure found in which the adsorbate stays whole, counted from the clean slab and the free adsorbate, and is negative for binding. A member that reacted in every start, or in effect in its lowest structure, is missing. Reactions weren't searched for and no barrier was calculated, so a member with no remark on a lower product may be only metastable too. Members can also differ in their cell, as each one's coverage shows, and unlike surfaces in their slab's thickness and in how fully they're ended."], "members": [{"member": "AlMe3", "note": "0.8 per nm²; Al bonded to the surface's O at 1.96 Å; counted from a metastable form of the clean slab; counted from the monomer, though its vapour can be largely dimers; its class is unchecked against measurements", "r²SCAN+rVV10": -1.43, "rev-vdW-DF2": -1.23, "RPBE-D3": -1.18, "HSE06-D3": -1.47, "ωB97M-V": -1.38}, {"member": "GaMe3", "note": "0.8 per nm²; Ga bonded to the surface's O at 2.16 Å; counted from a metastable form of the clean slab; its class is unchecked against measurements", "r²SCAN+rVV10": -1.0, "rev-vdW-DF2": -0.8, "RPBE-D3": -0.77, "HSE06-D3": -1.02, "ωB97M-V": -0.97}, {"member": "InMe3", "note": "0.8 per nm²; In bonded to the surface's O at 2.37 Å; counted from a metastable form of the clean slab; its class is unchecked against measurements", "r²SCAN+rVV10": -1.04, "rev-vdW-DF2": -0.84, "RPBE-D3": -0.81, "HSE06-D3": -1.07, "ωB97M-V": -1.01}], "agreement": {"margin": 0.05, "all methods": {"on_each_member's_sign": {"agree": 3, "disagree": 0}, "on_each_pair's_order": {"agree": 2, "disagree": 0, "too_close_to_tell": 1}}, "rev-vdW-DF2 against r²SCAN+rVV10": {"on_each_member's_sign": {"agree": 3, "disagree": 0}, "on_each_pair's_order": {"agree": 2, "disagree": 0, "too_close_to_tell": 1}, "mean_difference": 0.2, "mean_absolute_difference_as_percent_of_the_mean_size": 17.3, "mean_absolute_difference_in_changes_between_members_as_percent_of_their_mean_size": 0.0}, "RPBE-D3 against r²SCAN+rVV10": {"on_each_member's_sign": {"agree": 3, "disagree": 0}, "on_each_pair's_order": {"agree": 2, "disagree": 0, "too_close_to_tell": 1}, "mean_difference": 0.237, "mean_absolute_difference_as_percent_of_the_mean_size": 20.5, "mean_absolute_difference_in_changes_between_members_as_percent_of_their_mean_size": 4.7}, "HSE06-D3 against r²SCAN+rVV10": {"on_each_member's_sign": {"agree": 3, "disagree": 0}, "on_each_pair's_order": {"agree": 2, "disagree": 0, "too_close_to_tell": 1}, "mean_difference": -0.03, "mean_absolute_difference_as_percent_of_the_mean_size": 2.6, "mean_absolute_difference_in_changes_between_members_as_percent_of_their_mean_size": 4.7}, "ωB97M-V against r²SCAN+rVV10": {"on_each_member's_sign": {"agree": 3, "disagree": 0}, "on_each_pair's_order": {"agree": 2, "disagree": 0, "too_close_to_tell": 1}, "mean_difference": 0.0367, "mean_absolute_difference_as_percent_of_the_mean_size": 3.2, "mean_absolute_difference_in_changes_between_members_as_percent_of_their_mean_size": 4.7}}}]}